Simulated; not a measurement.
{"formula": "La4As3Se", "space_group": "Pmmm", "property": "orbital make-up of the electronic states", "method": {"name": "r²SCAN+rVV10, with Löwdin's projections of the states", "program": "our DFT code", "known_error": "In our tests on 61 crystals, our DFT code and VASP agreed within 0.05 eV on a centre and 1 point on a share nine times in ten, but another choice of orbitals often changes a share by 10 to 60% of itself, and typically moves a centre by 0.1 eV, or by 0.3 for an early metal's d and 0.7 for a metal's p."}, "notes": ["Our DFT code projects the states on free atoms' orbitals, made orthogonal by Löwdin's method, and our own script averages over energy, so counts and shares are approximate.", "A shell's centre is the mean energy of the middle 80% of its filled states, over all its element's atoms, and its marks are the means around their 10% and 90% points. Its count includes its share of the bonds, so a formally empty shell has one too.", "Energies are from the Fermi level, and states are counted down to −12 eV, or −17 for La 5d, As 4s, As 4p and Se 4p. A shell may have gaps between its marks, so its centre is a mean and needn't be a level. Weight in a distant band can pull a mark far out, and the centre too.", "Densities of states are of both spins, and are converged to about 5%, except beside narrow peaks and in dips. Those at the Fermi level are averaged over about 0.1 eV, so beside a steep edge they take in its tail.", "The rest of the states lies in shells that aren't named, such as most elements' outer s, or in no orbital, as between the atoms. Most metals' empty p shells aren't projected on, so their neighbours' counts and shares take in part of that weight.", "The d shell of La is wide enough to take in part of the neighbours' states, so its weight in the filled states and at the Fermi level can be too high.", "The f shell of La is empty in the free atom, so its count is mixed in from other states, and its weight in the filled states and at the Fermi level depends much on the projection.", "These states are calculated without spin–orbit coupling, which would split Se 4p."], "values": {"filled_shells": {"La 5d": {"electrons_per_atom": 1.9, "centre_eV": null, "lower_mark_eV": null, "upper_mark_eV": -1.0}, "La 4f": {"electrons_per_atom": 0.2, "centre_eV": -2.16, "lower_mark_eV": -5.0, "upper_mark_eV": -0.7}, "As 4s": {"electrons_per_atom": 1.5, "centre_eV": -10.34, "lower_mark_eV": -10.6, "upper_mark_eV": -10.0}, "As 4p": {"electrons_per_atom": 3.8, "centre_eV": -2.37, "lower_mark_eV": -3.3, "upper_mark_eV": -1.7}, "Se 4p": {"electrons_per_atom": 4.5, "centre_eV": -4.09, "lower_mark_eV": -4.6, "upper_mark_eV": -3.0}}, "states_at_the_fermi_level_per_eV_per_atom": 0.27, "mean_states_per_eV_per_atom_in_ranges_from_the_fermi_level": {"−1.5 to 0 eV": 0.14, "−0.3 to 0 eV": 0.23, "0 to 0.3 eV": 0.32, "0 to 1.5 eV": 0.64}, "shares_at_the_fermi_level_percent": {"La 5d": 75, "La 4f": 11, "As 4p": 9, "Se 4p": 2, "the rest": 3}, "states_at_the_fermi_level_per_eV_per_atom_of_its_element": {"La 5d": 0.4, "La 4f": 0.058, "As 4s": 0.001, "As 4p": 0.067, "Se 4p": 0.038}}, "structure": {"cell": {"a": 4.348, "b": 6.147, "c": 8.702}, "sites": [["La", "1a", 0, 0, 0], ["La", "1c", 0, 0, 0.5], ["La", "2t", 0.5, 0.5, 0.2431], ["As", "1e", 0, 0.5, 0], ["As", "2s", 0.5, 0, 0.2527], ["Se", "1g", 0, 0.5, 0.5]], "relaxed_in": "r²SCAN+rVV10", "starting_structure": "a guess, made by putting other elements into a known structure and scaling its cell"}, "ground_state": {"method": "r²SCAN+rVV10", "program": "our DFT code", "energy_above_hull_meV_per_atom": 3, "magnetic_order": "none"}, "notes_on_the_results": {"notes": ["Part of La 5d lies far down, among the s bands, which pull its lower mark down to −8.5 eV, and can pull its centre too, which comes out at −2.99 eV, so neither is given as a value.", "Within 1.5 eV of the Fermi level the density of states, per eV and atom and averaged over about 0.1 eV, is highest (1.25) at the upper end of that range. Within 1.5 eV of the Fermi level it is lowest (0.010) at −0.95 eV."]}, "run_times": {"this_property": ["Our DFT code, r²SCAN+rVV10 single point with density of states (8 atoms, 192 k-points, 1,320-point k-mesh for the density of states): 21 s on 16 vCPUs (AMD EPYC)."]}}